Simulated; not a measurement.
{"reaction": "RhCl(CO)2 + SiCl2 → Rh(SiCl3)(CO)2", "what": "Insertion in the gas: SiCl2 inserts into the Rh–Cl bond.", "about": "One reaction of two uncharged molecules in the gas. The first is a precursor for atomic layer or chemical vapour deposition, a fragment of one or the product of its earlier exchanges, and the other a co-reactant, etchant, by-product or radical that it may meet. Such reactions run where doses overlap, and are only analogues of those on a surface. The reaction was listed by rule, so the same pair may react faster in another way, and its molecules may never have been made. Each is taken as a monomer, though some, such as BH3 and many of Al's, dimerise. Formulas show which atoms are joined, and no multiple bonds.", "method": {"program": "PySCF 2.15.1, in Gaussian basis sets with density fitting. Elements beyond Kr have scalar-relativistic core potentials, and lighter ones no relativity.", "search": "The learned potential OrbMol-v2 searched each molecule's shapes, conformers and spins. It sought the path from random guesses with the bonds half made, and by drawing the free molecules together, and followed each saddle down on both sides. Isomers of one complex are taken to interconvert freely.", "structures": "The lowest few forms of each molecule and the lowest path's saddles were relaxed in ωB97X-D3(BJ), in def2-TZVP with def2-SVP on C and H. So were that path's intermediates, and the reactants' complex and the deepest one where the potential binds them by over 34 kJ/mol, in one whole spin. That functional also gave the harmonic vibrations (by finite differences), the dipoles, the Mayer bond orders and the Hirshfeld charges, whose free atoms are spherical, spin-restricted Hartree–Fock ones.", "energies": "Single points on those structures in def2-TZVPD, with no counterpoise correction. ωB97M-V is the main method, and each molecule has the spin that is lowest in it. Open shells are unrestricted, and so is a singlet saddle, pair's complex or molecule with a partly filled d shell, where ωB97X-D3(BJ) finds that lower. Those states were tested for stability only in that functional, from which the others start. The d⁰ molecules of Cr, Ru and Os were tested too, unless a doubt says otherwise, but are taken as open shells only where all four functionals prefer that by 8 kJ/mol or more, since exact exchange favours it. Other singlet molecules are restricted and untested. r²SCAN has no exact exchange, and usually puts barriers too low. Spin–orbit coupling is left out, but for the levels of free O, OH and halogen atoms, which are from separate first-order PBE0 runs in our DFT code.", "CCSD(T)": "On restricted Hartree–Fock orbitals with a frozen core, in def2-TZVPP, plus MP2's change on going to def2-QZVPP. It isn't extrapolated to a complete basis. Transition metals' outer s and p shells, and the d shells of Ga to Br and In to I, are correlated in these valence bases with no counterpoise correction, which overbinds their saddles and complexes (by up to 26 kJ/mol, or 39%, in a few tests in MP2).", "thermal_terms": "Ideal gases at 1 bar, of rigid rotors with unscaled harmonic vibrations, each in one conformer. The entropy of modes under about 100 cm⁻¹ is damped by Grimme's formula. All the methods share these terms.", "rates": "Transition-state theory from the free reactants over each saddle, with Eckart's tunnelling. That is in series with their meeting, as hard spheres 5 Å across, and with the products' parting, by detailed balance with such a meeting (or for a single product, with its falling apart at kT/h). They're forward rates, in the limit of high pressure, with any complex in a steady state. An error of 10 kJ/mol changes one eightfold at 300 °C. The shared entropies' error can be tenfold too, and isn't in the spread."}, "known_errors": ["Against measurements on small molecules, ωB97M-V missed three of our five marks. Its reaction enthalpies are off by 7 kJ/mol on average (8%) in 27 cases with no transition metal, which passed, and by 20 (24%) in 14 with one, which missed. Its 16 rates of abstraction are off threefold on average, which passed. Its 12 other rates are off twentyfold, and their changes between like cases by 106%, which missed. The worst are its only two of transition metals: Ti(NMe2)4 with NH3 is ten million times too slow, for no known reason, and Fe(CO)4 with H2, which changes spin, 20,000 times too fast. Its 20 activation energies are off by 7 kJ/mol (42%), which missed. In that order CCSD(T), which lacks that Ti case, is off by 6%, 16%, elevenfold, eightfold and 21%. Four more cases have no calculated rate. Nearly all the rates are of silanes and germanes, and none is of Mo, W, Ru, Rh or Ir, nor of an exchange between centres, a silylation, an addition to an oxo or a transfer of O.", "In 47 random cases with a rate, most of them small, a separate search from other random starts gave one over ten times higher in 1 (2%), by 300,000 times, and over ten times lower in 2.", "DFT refines only the potential's lowest saddle for a stage, unless that fails. "], "molecules": {"RhCl(CO)2": {"spin": "singlet", "reacting_bonds": ["Rh–Cl 2.24 Å, order 0.84"], "charges_e": ["Rh +0.27"], "dipole_D": 3.4, "symmetry_number": 1}, "SiCl2": {"spin": "singlet", "dipole_D": 0.89, "symmetry_number": 2}, "Rh(SiCl3)(CO)2": {"spin": "singlet", "reacting_bonds": ["Rh–Si 2.24 Å, order 0.88", "Si–Cl 2.03 Å, order 1.21"], "charges_e": ["Rh +0.06", "Si +0.20"], "dipole_D": 1.31, "symmetry_number": 1}}, "the_parted_bond_in_the_product": "Rh–Cl 3.82 Å, order 0.03", "reaction_enthalpy_at_298_K_kJ_mol": {"ωB97M-V": -218.9, "PW6B95-D3(BJ)": -222.1, "PBE0-D3(BJ)": -229.8, "r²SCAN-D4": -229.8, "CCSD(T)": -225.2, "range": "10.9 kJ/mol, 5% of their mean size", "signs": "agree"}, "of_which_zero_point_kJ_mol": 5.2, "reaction_entropy_at_298_K_J_mol_K": -179.8, "ωB97M-V_reaction_free_energy_at_1_bar_kJ_mol": {"100 °C": -151.0, "200 °C": -132.1, "300 °C": -113.3, "400 °C": -94.6}, "paths": [{"whole_spin": "singlet", "tries": 64, "path": "The lowest found. A lower one may exist.", "stages": [{"no_barrier": "On the potential the free reactants can fall together into the product with no barrier. ωB97X-D3(BJ) single points at 21 places on that approach, from +1 to -265 kJ/mol over those molecules in their lowest spins, show none over 4 kJ/mol, though one between two of them wouldn't show, and that functional and basis tend to bind more than ωB97M-V does."}], "lowest_complexes_found": [{"what": "the reactants' complex", "enthalpy_over_the_free_reactants_at_298_K_kJ_mol": {"ωB97M-V": -143.4, "PW6B95-D3(BJ)": -143.1, "PBE0-D3(BJ)": -142.8, "r²SCAN-D4": -136.9, "range": "6.5 kJ/mol, 5% of their mean size", "signs": "agree"}, "entropy_at_298_K_J_mol_K": -181.6, "parting": ["Rh–Cl 2.39 Å, order 0.47"], "forming": ["Rh–Si 3.21 Å, order 0.03", "Si–Cl 2.31 Å, order 0.71"], "other_bonds_between_the_two": ["Rh–Cl 2.39 Å, order 0.47"], "charge_on_the_first_reactants_atoms_e": 0.12}]}], "rates": {"no_saddle": "The methods enter only by the reaction's free energy, so their agreement says nothing of the rate's error.", "°C": [100, 200, 300, 400], "log10_rate_constant_cm3_per_molecule_and_s": {"hard spheres": [-9.6, -9.5, -9.5, -9.4]}, "ωB97M-V_log10_chance_per_collision": [0.0, 0.0, 0.0, 0.0], "ωB97M-V_limited_at_300_°C_by": "the reactants' meeting, so this is only a ceiling, and the need to line up can make the real rate far lower"}, "doubts": ["A single product has to lose its energy in collisions, so at a reactor's low pressure the rate can be far lower, or the product may fall apart in another way."], "notes_on_the_results": {"doubts": ["In the product an atom bridges the metal and a Si (Si–Cl 2.17 Å, order 0.88), which its formula doesn't show."]}, "run_times": ["search over shapes, conformers and spins, with the learned potential OrbMol-v2, 3 runs (3 to 9 atoms): 10 to 34 s each on 4 vCPUs (AMD EPYC, Intel Xeon).", "ωB97X-D3(BJ) relaxations and vibrations, and single points in four functionals, in PySCF (6 atoms): 1,873 s on 16 vCPUs (AMD EPYC).", "ωB97X-D3(BJ) relaxations and vibrations, and single points in four functionals, in PySCF (3 atoms): 74 s on 4 vCPUs (AMD EPYC).", "ωB97X-D3(BJ) relaxations and vibrations, and single points in four functionals, in PySCF (9 atoms): 1,659 s on 8 vCPUs (AMD EPYC).", "search for a reaction's path, with the learned potential OrbMol-v2 (9 atoms): 173 s on 16 vCPUs (AMD EPYC).", "ωB97X-D3(BJ) single points along a path, in PySCF (9 atoms): 852 s on 8 vCPUs (AMD EPYC).", "ωB97X-D3(BJ) relaxation of a complex, its vibrations, and single points in four functionals, in PySCF (9 atoms): 952 s on 8 vCPUs (AMD EPYC).", "CCSD(T) in a triple-zeta basis, and MP2 in that and a quadruple-zeta one, in PySCF (6 atoms): 564 s on 8 vCPUs (AMD EPYC).", "CCSD(T) in a triple-zeta basis, and MP2 in that and a quadruple-zeta one, in PySCF (3 atoms): 32 s on 4 vCPUs (AMD EPYC).", "CCSD(T) in a triple-zeta basis, and MP2 in that and a quadruple-zeta one, in PySCF (9 atoms): 2,422 s on 16 vCPUs (AMD EPYC)."]}